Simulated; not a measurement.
{"material": "P6₃/mmc Ru(10-11) on F-43m BAs(110)", "family": "metals on semiconductors and insulators", "design": {"substrate": "BAs", "film": "Ru", "fit": 1}, "method": "One abrupt interface between two stoichiometric slabs in vacuum, at 0 K, with the film strained to the substrate. Indices are on the axes of each space group's standard setting. Each crystal was relaxed beforehand in r²SCAN+rVV10 in VASP. The learned potential PET-MAD ranked its faces and endings, and with D3 chose the arrangement, and but for magnetic metals and some other magnets set the film's thinning and inner displacements and each slab's far face, which DFT holds as they are. r²SCAN+rVV10 in our DFT code (PAW, 480 eV, dipole correction) relaxed up to 6 Å on each side of the interface, and the same atoms of each slab alone, for up to three pairs of endings. The values are those of the pair with the highest work of separation less the cost of its two cuts, which is the potential's less what the bare slabs gain in DFT. Band edges are those of the unstrained bulk crystals in HSE06, plus any spin–orbit shift from r²SCAN in VASP, lined up by the atoms' potentials in each slab's middle, and followed to the interface along any field there.", "check_against_measurements": {"summary": "The barriers were compared with published measurements on 249 pairs, whatever face was measured and with a pair's two barriers related by its measured gap, and were 0.45 eV off for electrons and 0.53 for holes (root mean square), with the largest misses on wide gaps. Their differences between two substrates under one metal beat predicting none, though for electrons only narrowly without the gaps of over 5 eV, but those between two metals on one substrate didn't: they were 0.44 eV off against 0.38, though 70% of those measured at 0.2 eV or more had the right sign. The works were compared with those of 62 pairs, mostly from liquid drops on ceramics or glass and then raised by 28% (the median by which the solid metals' calculated surface energies exceed their liquids' measured surface tensions), and were 0.76 J/m² too high on average, most of all on nitrides, SiC and diamond, and their differences were worse than predicting none (1.04 against 0.54 J/m²). The dipole is unchecked. Where two metals' barriers were calculated to differ by 0.65 eV or more, the measured difference was typically a third of that, so a ranking of metals is the calculation's, and may not hold in real contacts. The 25 electron barriers that were calculated at 0.6 eV or less, with 1.5 eV or more for holes, were 0.5 eV too low on average. About a fifth of the library was added after this comparison: most of its magnets, ordered alloys and semimetals, every crystal of over 24 atoms, and those with Pr, Nd or a noble gas. Eleven electron barriers with those metals, seven of them Cr's, were then 0.77 eV off, or 0.43 without Cr on BN, which was 2.2 eV too low. Three more were stopped unfinished.", "properties": {"electron barrier": {"bar": "missed, with an error in a change of substrate of 0.63 eV, against a bar of 0.40 and 1.31 for predicting no change", "least_change_taken_as_resolved": "0.65 eV"}, "hole barrier": {"bar": "missed, with an error in a change of substrate of 0.80 eV, against a bar of 0.40 and 1.71 for predicting no change", "least_change_taken_as_resolved": "0.8 eV"}}, "failed": {"a barrier's change between two metals on one substrate": "an error of 0.44 eV, against a bar of 0.40 and 0.38 for predicting no change", "work of separation": "an error in a change of 1.04 J/m², against a bar of 0.45 and 0.54 for predicting no change"}}, "known_limit": "Against measurements of liquid metals on crystals with a gap, this method's works of separation did worse than predicting no change. They are those of ideal, clean faces, and can be many times the measured ones, above all on diamond, SiC and nitrides. Our DFT code often warns that a k-mesh, which is shifted off Γ, lacks the crystal's symmetry. For 107 bulk crystals with that warning, the HSE06 gaps were within 0.1 eV of VASP's. Its effect on the slabs is untested.", "warnings": ["Nothing tests how far the two crystals would react in time, or whether this interface could be grown. Other faces, endings or oxygen contents can give very different values."], "caution": "Some of these results are doubtful; see the notes after them.", "substrate": {"formula": "BAs", "space_group": "F-43m", "lattice_lengths_A": [4.78, 4.78, 4.78], "face": "(110)", "cells_in_the_ending": 1, "outer_planes_before_relaxing": "BAs, BAs at 1.7 Å", "on_the_relaxed_bare_face": "each element's outermost atom lies at a depth of 0.0 Å for As and 0.5 Å for B", "hse06_gap_eV": 1.75, "r2scan_rvv10_gap_without_spin_orbit_coupling_eV": 1.34, "spin_orbit_coupling_included": true, "bare_ionisation_energy_eV": 5.45, "bare_electron_affinity_eV": 3.69}, "film": {"formula": "Ru", "space_group": "P6_3/mmc", "lattice_lengths_A": [2.699, 2.699, 4.267], "face": "(10-11)", "cells_in_the_ending": 1, "outer_planes_before_relaxing": "Ru, Ru at 0.3 Å, Ru at 2.1 Å, Ru at 2.4 Å", "note": "The lattice lengths are the unstrained crystal's, and the bare levels the strained film's.", "bare_work_function_eV": 5.04}, "fit": "5 cells of Ru(10-11) on 4 of BAs(110), with [1-543] along [1-1-1], in 64.6 Å² and 172 atoms; the film is strained by +0.2% and −1.7% in the plane and +0.8% along its normal", "values": {"electron_barrier_eV": 1.24, "hole_barrier_eV": 0.51, "work_of_separation_J_per_m2": 3.71, "shortest_distance_across_A": 2.09, "interface_dipole_eV": 0.1}, "standard_errors": {}, "definitions": {"electron_barrier_eV": "The substrate's conduction edge less the Fermi level.", "hole_barrier_eV": "The Fermi level less the substrate's valence edge.", "work_of_separation_J_per_m2": "The energy to part the interface into two relaxed slabs, with the film still strained.", "shortest_distance_across_A": "The shortest distance between an atom of the substrate and one of the film.", "interface_dipole_eV": "How far joining raises the film's levels against the substrate's, from where a common vacuum level puts them."}, "search": ["the learned potential PET-MAD, with D3's dispersion, relaxed 32 placings, and has a work of separation of 3.71 J/m² for this one", "BAs ends, before relaxing and in one cell of its face, in BAs, BAs at 1.7 Å", "Ru ends, before relaxing and in one cell of its face, in Ru, Ru at 0.3 Å, Ru at 2.1 Å, Ru at 2.4 Å"], "other_endings": [], "bonding": "shortest distance across 2.09 Å (Ru–B, the film's atom first); contacts within 1.17 times their covalent radii and 0.7 Å of both atoms' shortest: Ru–B 15.5 per nm² at 2.09–2.47 Å, Ru–As 18.6 per nm² at 2.40–2.54 Å", "structure": {"cell_A": [[6.761, 4.78, 0.0], [-6.761, 4.78, 0.0], [0.0, 0.0, 48.0]], "symbols": "B As B As B As B As B As B As B As B As B As B As B As B As B As B As B As B As B As B As B As B As B As B As B As B As B As B As B As B As B As B As B As B As B As B As B As B As B As B As B As B As B As B As B As B As B As B As B As B As B As B As B As B As B As B As B As B As Ru Ru Ru Ru Ru Ru Ru Ru Ru Ru Ru Ru Ru Ru Ru Ru Ru Ru Ru Ru Ru Ru Ru Ru Ru Ru Ru Ru Ru Ru Ru Ru Ru Ru Ru Ru Ru Ru Ru Ru Ru Ru Ru Ru Ru Ru Ru Ru Ru Ru Ru Ru Ru Ru Ru Ru Ru Ru Ru Ru", "substrate_atoms": 112, "positions_from_the_learned_potential_A": [[-1.69, 6.9, 7.36], [-3.38, 5.9, 6.84], [3.38, 4.78, 8.66], [5.07, 3.61, 8.68], [-1.69, 7.16, 10.38], [-3.38, 5.97, 10.36], [-3.38, 4.78, 12.06], [-1.69, 8.37, 12.06], [-1.69, 7.17, 13.75], [-3.38, 5.98, 13.75], [-3.38, 4.78, 15.44], [5.07, 3.59, 15.44], [-1.69, 7.17, 17.13], [-3.38, 5.98, 17.13], [3.38, 4.78, 18.82], [5.07, 3.59, 18.82], [-1.69, 7.17, 20.51], [-3.38, 5.98, 20.51], [-3.38, 4.78, 22.2], [5.07, 3.59, 22.2], [-1.69, 7.17, 23.89], [-3.38, 5.98, 23.89], [-3.38, 4.78, 25.58], [5.07, 3.59, 25.58], [-1.67, 7.14, 27.23], [-3.39, 5.95, 27.3], [-3.12, 5.01, 29.15], [-1.56, 7.9, 29.18], [1.69, 2.12, 7.36], [-0.0, 1.12, 6.84], [-0.0, 4.78, 8.66], [1.69, 3.61, 8.68], [1.69, 2.38, 10.38], [0.0, 1.19, 10.36], [0.0, 0.0, 12.06], [1.69, 3.59, 12.06], [1.69, 2.39, 13.75], [0.0, 1.2, 13.75], [0.0, 0.0, 15.44], [1.69, 3.59, 15.44], [1.69, 2.39, 17.13], [0.0, 1.2, 17.13], [-0.0, 4.78, 18.82], [1.69, 3.59, 18.82], [1.69, 2.39, 20.51], [0.0, 1.2, 20.51], [0.0, 0.0, 22.2], [1.69, 3.59, 22.2], [1.69, 2.39, 23.89], [-0.0, 1.2, 23.89], [-0.0, 9.54, 25.58], [1.7, 3.6, 25.52], [1.7, 2.37, 27.13], [-0.0, 1.23, 27.22], [-0.0, 0.94, 29.22], [1.67, 3.5, 28.81], [1.69, 6.9, 7.36], [-0.0, 5.9, 6.84], [-0.0, 9.56, 8.66], [-5.07, 3.61, 8.68], [1.69, 7.16, 10.38], [0.0, 5.97, 10.36], [0.0, 4.78, 12.06], [1.69, 8.37, 12.06], [1.69, 7.17, 13.75], [-0.0, 5.98, 13.75], [0.0, 4.78, 15.44], [-5.07, 3.59, 15.44], [1.69, 7.17, 17.13], [0.0, 5.98, 17.13], [-0.0, 9.56, 18.82], [-5.07, 3.59, 18.82], [1.69, 7.17, 20.51], [0.0, 5.98, 20.51], [0.0, 4.78, 22.2], [-5.07, 3.59, 22.2], [1.69, 7.17, 23.89], [-0.0, 5.98, 23.89], [-0.0, 4.76, 25.55], [-5.07, 3.59, 25.58], [1.67, 7.14, 27.23], [0.0, 5.92, 27.26], [-0.0, 4.78, 29.03], [1.56, 7.9, 29.18], [-1.69, 2.12, 7.36], [3.38, 5.9, 6.84], [-3.38, 4.78, 8.66], [-1.69, 3.61, 8.68], [-1.69, 2.38, 10.38], [3.38, 5.97, 10.36], [3.38, 4.78, 12.06], [-1.69, 3.59, 12.06], [-1.69, 2.39, 13.75], [3.38, 5.98, 13.75], [3.38, 4.78, 15.44], [-1.69, 3.59, 15.44], [-1.69, 2.39, 17.13], [3.38, 5.98, 17.13], [-3.38, 4.78, 18.82], [-1.69, 3.59, 18.82], [-1.69, 2.39, 20.51], [3.38, 5.98, 20.51], [3.38, 4.78, 22.2], [-1.69, 3.59, 22.2], [-1.69, 2.39, 23.89], [3.38, 5.98, 23.89], [3.38, 4.77, 25.58], [-1.7, 3.6, 25.52], [-1.71, 2.37, 27.13], [3.39, 5.94, 27.3], [3.12, 5.01, 29.15], [-1.68, 3.5, 28.81], [1.35, 4.94, 41.16], [2.71, 7.13, 40.88], [-5.41, 3.87, 39.19], [1.35, 6.08, 38.88], [2.7, 7.55, 37.13], [2.71, 4.98, 36.79], [1.35, 6.47, 35.09], [-4.06, 3.88, 34.74], [2.7, 5.36, 33.05], [1.32, 7.56, 32.66], [-4.04, 4.32, 30.96], [2.75, 6.48, 30.69], [4.05, 4.94, 41.16], [-1.35, 2.35, 40.88], [-2.71, 3.87, 39.19], [4.06, 6.08, 38.88], [-1.35, 2.77, 37.13], [5.41, 4.98, 36.79], [4.07, 6.45, 35.09], [-1.35, 3.88, 34.75], [5.41, 5.34, 32.99], [-2.73, 2.8, 32.71], [-1.35, 4.34, 31.05], [-1.36, 1.76, 30.59], [-0.0, 0.16, 41.16], [1.35, 2.35, 40.88], [-0.0, 3.87, 39.19], [0.0, 1.3, 38.88], [1.35, 2.77, 37.13], [-5.41, 4.98, 36.79], [0.0, 1.67, 35.07], [1.35, 3.88, 34.75], [-5.41, 5.34, 32.99], [-0.0, 2.75, 32.64], [1.35, 4.34, 31.05], [1.36, 1.77, 30.59], [-1.35, 4.94, 41.16], [0.0, 7.13, 40.88], [5.41, 3.87, 39.19], [-1.35, 6.08, 38.88], [-0.0, 7.55, 37.13], [0.0, 4.98, 36.79], [-1.35, 6.47, 35.09], [-0.0, 8.67, 34.73], [-0.0, 5.35, 33.04], [-1.33, 7.56, 32.66], [0.0, 9.11, 30.73], [-0.0, 6.47, 30.59], [-4.06, 4.94, 41.16], [-2.7, 7.13, 40.88], [2.7, 3.87, 39.19], [-4.05, 6.08, 38.88], [-2.7, 7.55, 37.13], [-2.7, 4.98, 36.79], [-4.07, 6.45, 35.09], [4.06, 3.88, 34.74], [-2.7, 5.36, 33.05], [2.72, 2.8, 32.71], [4.04, 4.32, 30.96], [-2.76, 6.48, 30.69]], "relaxed_positions_A": [[-1.69, 6.9, 7.36], [-3.38, 5.9, 6.84], [3.38, 4.78, 8.66], [5.07, 3.61, 8.68], [-1.69, 7.16, 10.38], [-3.38, 5.97, 10.36], [-3.38, 4.78, 12.06], [-1.69, 8.37, 12.06], [-1.69, 7.17, 13.75], [-3.38, 5.98, 13.75], [-3.38, 4.78, 15.44], [5.07, 3.59, 15.44], [-1.69, 7.17, 17.13], [-3.38, 5.98, 17.13], [3.38, 4.78, 18.82], [5.07, 3.59, 18.82], [-1.69, 7.17, 20.51], [-3.38, 5.98, 20.51], [-3.38, 4.78, 22.2], [5.07, 3.59, 22.2], [-1.69, 7.17, 23.89], [-3.38, 5.98, 23.89], [-3.38, 4.78, 25.58], [5.07, 3.59, 25.59], [-1.67, 7.14, 27.25], [-3.38, 5.96, 27.3], [-3.14, 5.02, 29.15], [-1.55, 7.88, 29.21], [1.69, 2.12, 7.36], [-0.0, 1.12, 6.84], [-0.0, 4.78, 8.66], [1.69, 3.61, 8.68], [1.69, 2.38, 10.38], [0.0, 1.19, 10.36], [0.0, 0.0, 12.06], [1.69, 3.59, 12.06], [1.69, 2.39, 13.75], [0.0, 1.2, 13.75], [0.0, 0.0, 15.44], [1.69, 3.59, 15.44], [1.69, 2.39, 17.13], [0.0, 1.2, 17.13], [0.0, 4.78, 18.82], [1.69, 3.59, 18.82], [1.69, 2.39, 20.51], [0.0, 1.2, 20.51], [0.0, 0.0, 22.2], [1.69, 3.59, 22.2], [1.69, 2.39, 23.89], [0.0, 1.2, 23.89], [0.0, 9.54, 25.59], [1.7, 3.6, 25.53], [1.7, 2.38, 27.14], [-0.0, 1.24, 27.25], [-0.0, 0.95, 29.27], [1.7, 3.49, 28.85], [1.69, 6.9, 7.36], [-0.0, 5.9, 6.84], [-0.0, 9.56, 8.66], [-5.07, 3.61, 8.68], [1.69, 7.16, 10.38], [0.0, 5.97, 10.36], [0.0, 4.78, 12.06], [1.69, 8.37, 12.06], [1.69, 7.17, 13.75], [0.0, 5.98, 13.75], [0.0, 4.78, 15.44], [-5.07, 3.59, 15.44], [1.69, 7.17, 17.13], [0.0, 5.98, 17.13], [0.0, 9.56, 18.82], [-5.07, 3.59, 18.82], [1.69, 7.17, 20.51], [0.0, 5.98, 20.51], [0.0, 4.78, 22.2], [-5.07, 3.59, 22.2], [1.69, 7.17, 23.89], [0.0, 5.98, 23.89], [-0.0, 4.76, 25.56], [-5.07, 3.59, 25.59], [1.67, 7.14, 27.25], [-0.0, 5.91, 27.28], [-0.0, 4.78, 29.09], [1.55, 7.88, 29.21], [-1.69, 2.12, 7.36], [3.38, 5.9, 6.84], [-3.38, 4.78, 8.66], [-1.69, 3.61, 8.68], [-1.69, 2.38, 10.38], [3.38, 5.97, 10.36], [3.38, 4.78, 12.06], [-1.69, 3.59, 12.06], [-1.69, 2.39, 13.75], [3.38, 5.98, 13.75], [3.38, 4.78, 15.44], [-1.69, 3.59, 15.44], [-1.69, 2.39, 17.13], [3.38, 5.98, 17.13], [-3.38, 4.78, 18.82], [-1.69, 3.59, 18.82], [-1.69, 2.39, 20.51], [3.38, 5.98, 20.51], [3.38, 4.78, 22.2], [-1.69, 3.59, 22.2], [-1.69, 2.39, 23.89], [3.38, 5.98, 23.89], [3.38, 4.78, 25.58], [-1.7, 3.6, 25.53], [-1.7, 2.38, 27.14], [3.38, 5.96, 27.29], [3.14, 5.02, 29.15], [-1.7, 3.49, 28.85], [1.35, 4.96, 41.19], [2.7, 7.15, 40.91], [-5.41, 3.89, 39.22], [1.35, 6.1, 38.91], [2.7, 7.57, 37.16], [2.7, 5.0, 36.82], [1.35, 6.48, 35.12], [-4.05, 3.9, 34.77], [2.71, 5.35, 33.08], [1.33, 7.55, 32.68], [-4.03, 4.29, 30.99], [2.76, 6.46, 30.71], [4.05, 4.96, 41.19], [-1.35, 2.37, 40.91], [-2.71, 3.89, 39.22], [4.06, 6.1, 38.91], [-1.35, 2.79, 37.16], [5.41, 5.0, 36.82], [4.06, 6.48, 35.12], [-1.35, 3.9, 34.78], [5.41, 5.33, 33.04], [-2.73, 2.79, 32.74], [-1.35, 4.31, 31.11], [-1.36, 1.74, 30.64], [-0.0, 0.18, 41.19], [1.35, 2.37, 40.91], [-0.0, 3.89, 39.22], [0.0, 1.31, 38.91], [1.35, 2.79, 37.16], [-5.41, 5.0, 36.82], [-0.0, 1.69, 35.1], [1.35, 3.9, 34.78], [-5.41, 5.33, 33.04], [-0.0, 2.73, 32.68], [1.35, 4.31, 31.11], [1.36, 1.74, 30.64], [-1.35, 4.96, 41.19], [-0.0, 7.15, 40.91], [5.41, 3.89, 39.22], [-1.35, 6.1, 38.91], [-0.0, 7.57, 37.16], [0.0, 5.0, 36.82], [-1.35, 6.48, 35.12], [-0.0, 8.68, 34.76], [-0.0, 5.34, 33.07], [-1.33, 7.55, 32.68], [-0.0, 9.09, 30.81], [-0.0, 6.47, 30.63], [-4.06, 4.96, 41.19], [-2.7, 7.15, 40.91], [2.7, 3.89, 39.22], [-4.06, 6.1, 38.91], [-2.71, 7.57, 37.16], [-2.7, 5.0, 36.82], [-4.06, 6.48, 35.12], [4.05, 3.9, 34.77], [-2.72, 5.35, 33.08], [2.72, 2.79, 32.74], [4.03, 4.29, 30.99], [-2.76, 6.46, 30.71]], "largest_force_eV_per_A": 0.046}, "notes_on_the_results": {"warnings": ["The crystals have begun to react or mix, and the values include that. These atoms have lost at least half of their shortest bonds to their own crystal, and are bonded to the other: 2 As of BAs (from B to Ru) and 1 B of BAs (from As to Ru)."]}, "run_times": ["structure search with the learned potential PET-MAD and D3 (172 atoms): 461 s on 16 vCPUs (AMD EPYC).", "r²SCAN+rVV10 potentials and edges of a bulk crystal in our DFT code (2 atoms): 4 s on 16 vCPUs (AMD EPYC).", "HSE06 band edges of a bulk crystal in our DFT code (2 atoms): 8 s on 16 vCPUs (Intel Xeon).", "r²SCAN+rVV10 relaxation of a slab in our DFT code, 3 runs (60 to 172 atoms): 66 to 285 s each on 16 vCPUs (AMD EPYC, Intel Xeon).", "r²SCAN+rVV10 single point of a slab in our DFT code, 3 runs (60 to 172 atoms): 59 to 325 s each on 16 vCPUs (AMD EPYC)."]}